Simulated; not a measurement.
{"series": "Ge at the Σ11 (113)[1-10] symmetric tilt boundary of fcc metals", "what_changes": "the host", "about": "These values are gathered from the members' own records, and the series may have further members that aren't given here. A pair of members is compared in the methods that have both. The methods disagree on it if two put it in opposite orders, each by more than any stated margin, and it's otherwise too close to tell if one is within that margin. Signs are counted likewise. A percentage is null where the mean size is within the margin. Agreement between methods doesn't show that they're right.", "quantities": [{"quantity": "segregation energy, in eV: the guest's lowest form at the boundary less its lowest in the bulk, so negative where it's bound", "methods_and_checks": ["r²SCAN relaxations, from a learned potential's search, with the other methods as single points on those structures, scaled to their own lattices. They're at 0 K, with one guest in a small periodic cell. In our tests on 14 cases in metals, twice the area moved the lowest segregation energy by 0.04 eV on average (6% of the mean size, and at most 0.20 eV), and the change in the work of separation by 0.05 eV on average (5% of the mean size, and at most 0.39 eV). Harder searches on other potentials found a form over 0.05 eV lower, in the bulk or at the boundary, in none of 40 random cases, and on the faces in 1 of 40. This sort missed its lab check, of segregation energies in metals. Differences between guests' enthalpies in one metal were off by 0.43 eV, or 139% of their measured size. The median of three of our higher-energy boundaries stood for a polycrystal. Ours is the lowest site's energy at 0 K, while a measurement is made hot, and averages over many sites."], "members": [{"member": "Cu", "r²SCAN": -0.15, "PBEsol": -0.15, "RPBE": -0.12}, {"member": "Rh", "r²SCAN": -0.3, "PBEsol": -0.32, "RPBE": -0.28}, {"member": "Ir", "r²SCAN": -0.57, "PBEsol": -0.58, "RPBE": -0.54}], "agreement": {"margin": 0.05, "all methods": {"on_each_member's_sign": {"agree": 3, "disagree": 0}, "on_each_pair's_order": {"agree": 3, "disagree": 0}}, "PBEsol against r²SCAN": {"on_each_member's_sign": {"agree": 3, "disagree": 0}, "on_each_pair's_order": {"agree": 3, "disagree": 0}, "mean_difference": -0.01, "mean_absolute_difference_as_percent_of_the_mean_size": 2.9, "mean_absolute_difference_in_changes_between_members_as_percent_of_their_mean_size": 4.8}, "RPBE against r²SCAN": {"on_each_member's_sign": {"agree": 3, "disagree": 0}, "on_each_pair's_order": {"agree": 3, "disagree": 0}, "mean_difference": 0.0267, "mean_absolute_difference_as_percent_of_the_mean_size": 7.8, "mean_absolute_difference_in_changes_between_members_as_percent_of_their_mean_size": 2.4}}}, {"quantity": "change in the ideal work of separation, in eV for each guest, when the boundary is parted into two free faces, with the guest in its lowest form on or just under either face", "methods_and_checks": ["r²SCAN relaxations, from a learned potential's search, with the other methods as single points on those structures, scaled to their own lattices. They're at 0 K, with one guest in a small periodic cell. In our tests on 14 cases in metals, twice the area moved the lowest segregation energy by 0.04 eV on average (6% of the mean size, and at most 0.20 eV), and the change in the work of separation by 0.05 eV on average (5% of the mean size, and at most 0.39 eV). Harder searches on other potentials found a form over 0.05 eV lower, in the bulk or at the boundary, in none of 40 random cases, and on the faces in 1 of 40. This sort passed its lab check, of the sign of a guest's effect on cohesion in metals. Most of those measurements are loose, and the size of the change is unchecked."], "members": [{"member": "Cu", "r²SCAN": -0.8, "PBEsol": -0.73, "RPBE": -0.61}, {"member": "Rh", "r²SCAN": -1.09, "PBEsol": -1.11, "RPBE": -0.96}, {"member": "Ir", "r²SCAN": -2.11, "PBEsol": -2.11, "RPBE": -1.96}], "agreement": {"margin": 0.05, "all methods": {"on_each_member's_sign": {"agree": 3, "disagree": 0}, "on_each_pair's_order": {"agree": 3, "disagree": 0}}, "PBEsol against r²SCAN": {"on_each_member's_sign": {"agree": 3, "disagree": 0}, "on_each_pair's_order": {"agree": 3, "disagree": 0}, "mean_difference": 0.0167, "mean_absolute_difference_as_percent_of_the_mean_size": 2.3, "mean_absolute_difference_in_changes_between_members_as_percent_of_their_mean_size": 6.9}, "RPBE against r²SCAN": {"on_each_member's_sign": {"agree": 3, "disagree": 0}, "on_each_pair's_order": {"agree": 3, "disagree": 0}, "mean_difference": 0.157, "mean_absolute_difference_as_percent_of_the_mean_size": 11.8, "mean_absolute_difference_in_changes_between_members_as_percent_of_their_mean_size": 4.6}}}]}